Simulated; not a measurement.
{"formula": "Ag2ZnSiTe4", "space_group": "I-42m", "property": "Seebeck coefficient against doping and temperature", "of": {"carriers": "holes"}, "method": {"name": "Boltzmann equation at a constant relaxation time, on HSE06's bands with spin–orbit coupling, as our own script fitted them to its levels and r²SCAN's", "program": "The DFT code and BoltzTraP2 26.3.1", "known_error": "In our tests on 16 doped crystals with gaps under 1 eV in r²SCAN, it missed 66 measured coefficients by 20 μV/K in the median, and nine in ten by under 70."}, "notes": ["BoltzTraP2 interpolated the bands from 124 k-points that symmetry leaves distinct, and misses further points near the edges by about 2 meV.", "Each mass is that of one parabolic band with as many holes and the same conductivity or Seebeck coefficient. Those are of the holes alone, and count the undoped crystal's own among them.", "The values without an axis are for grains of all orientations side by side.", "While one sign of carrier conducts, the coefficient depends on how the relaxation time changes with energy, and not on its length. The second set of values has scattering in proportion to the density of states, which in doped crystals missed measurements by more, nearly always falling short, and sometimes had the wrong sign.", "Doping only moves the Fermi level in the static crystal's bands, which is crude at 10²¹ per cm³. Phonon drag and polarons are left out, and whether the crystal can be so doped or so heated isn't calculated.", "The remaining notes are on the crystal's structure and ground state.", "The ground state's two gaps alone don't show whether spin–orbit coupling has inverted the bands.", "r²SCAN+rVV10 puts Cu's and Ag's filled d levels too high, so such a compound's gap is typically 0.6 to 1.1 eV too narrow, and can close.", "With spin–orbit coupling a gap in r²SCAN+rVV10 is usually too narrow, unless the bands are inverted, so it needn't be nearer the real one than the gap without."], "caution": "Some of these results are doubtful; see the notes after them.", "structure": {"cell": {"a": 6.047, "c": 12.875}, "sites": [["Ag", "4d", 0, 0.5, 0.25], ["Zn", "2a", 0, 0, 0], ["Si", "2b", 0, 0, 0.5], ["Te", "8i", 0.2402, 0.2402, 0.3837]], "relaxed_in": "r²SCAN+rVV10", "starting_structure": "a guess, made by putting other elements into a structure that a learned potential had relaxed, and scaling its cell"}, "values": {"net_doping_per_cm3": [1e+18, 1e+19, 1e+20, 1e+21], "seebeck_coefficient_microvolt_per_K": {"300 K": [333, 169, 96, 47], "600 K": [502, 316, 177, 85], "900 K": [457, 414, 244, 114]}, "seebeck_coefficient_with_scattering_by_density_of_states_microvolt_per_K": {"300 K": [242, 72, 29, -10], "600 K": [365, 179, 63, 5], "900 K": [149, 258, 108, 26]}, "seebeck_coefficient_by_axis_microvolt_per_K": {"a": {"300 K": [323, 158, 95, 53], "600 K": [494, 310, 180, 92], "900 K": [450, 416, 250, 121]}, "c": {"300 K": [366, 199, 96, 32], "600 K": [520, 330, 172, 65], "900 K": [474, 408, 230, 95]}}, "conductivity_over_relaxation_time_1e18_per_ohm_m_s": {"300 K": [0.081, 0.67, 4.5, 40], "600 K": [0.055, 0.53, 4.5, 38], "900 K": [0.054, 0.46, 4.2, 35]}, "conductivity_over_relaxation_time_by_axis_1e18_per_ohm_m_s": {"a": {"300 K": [0.093, 0.74, 4.5, 44], "600 K": [0.058, 0.55, 4.6, 41], "900 K": [0.057, 0.48, 4.4, 39]}, "c": {"300 K": [0.056, 0.53, 4.6, 33], "600 K": [0.048, 0.47, 4.4, 30], "900 K": [0.048, 0.41, 3.9, 27]}}, "undoped_seebeck_coefficient_microvolt_per_K": {"600 K": -350, "900 K": -232}, "undoped_seebeck_coefficient_with_scattering_by_density_of_states_microvolt_per_K": {"600 K": -542, "900 K": -362}, "undoped_seebeck_coefficient_by_axis_microvolt_per_K": {"a": {"600 K": -362, "900 K": -252}, "c": {"600 K": -317, "900 K": -178}}, "undoped_conductivity_over_relaxation_time_1e18_per_ohm_m_s": {"600 K": 0.0015, "900 K": 0.037}, "undoped_conductivity_over_relaxation_time_by_axis_1e18_per_ohm_m_s": {"a": {"600 K": 0.0016, "900 K": 0.04}, "c": {"600 K": 0.0012, "900 K": 0.03}}, "undoped_carriers_of_each_sign_per_cm3": {"600 K": 7300000000000000.0, "900 K": 2.4e+17}, "fermi_level_below_the_valence_band_top_eV": {"300 K": [-0.03, 0.04, 0.16, 0.41], "600 K": [-0.15, -0.02, 0.13, 0.39], "900 K": [-0.3, -0.12, 0.08, 0.36]}, "conductivity_mass_in_electron_masses": {"300 K": [0.35, 0.42, 0.62, 0.7], "600 K": [0.51, 0.54, 0.63, 0.75], "900 K": [0.61, 0.62, 0.67, 0.81]}, "seebeck_mass_in_electron_masses": {"300 K": [0.29, 0.34, 0.74, 1.6], "600 K": [0.53, 0.58, 0.85, 1.5], "900 K": [0.82, 0.84, 1.0, 1.4]}, "highest_power_factor_over_relaxation_time_1e10_W_per_m_K2_s": {"300 K": 8.8, "600 K": 27, "900 K": 46}, "doping_at_that_power_factor_per_cm3": {"300 K": 1e+21, "600 K": 1e+21, "900 K": 9e+20}, "seebeck_coefficient_at_that_power_factor_microvolt_per_K": {"300 K": 47, "600 K": 85, "900 K": 120}, "with_a_coefficient_of_at_least_100_microvolt_per_K": {"highest_power_factor_over_relaxation_time_1e10_W_per_m_K2_s": {"300 K": 3.8, "600 K": 25}, "doping_at_that_power_factor_per_cm3": {"300 K": 8e+19, "600 K": 6e+20}, "seebeck_coefficient_at_that_power_factor_microvolt_per_K": {"300 K": 100, "600 K": 101}}, "gap_of_these_bands_eV": 0.75}, "ground_state": {"method": "r²SCAN+rVV10", "program": "dft", "energy_above_hull_meV_per_atom": 34, "magnetic_order": "none"}, "notes_on_the_results": {"notes": ["The bands are r²SCAN's, corrected by a fit to HSE06's own levels at 36 k-points. Near the edges the fit misses a point that is left out of it by about 3 meV, on average.", "The bands have a gap of 0.75 eV, against a gap of 0.32 eV in r²SCAN with spin–orbit coupling. HSE06 was made self-consistent on a thin k-mesh, which can widen a narrow gap by about 0.05 eV.", "Within 0.3 eV of their top, the valence bands have maxima at Γ (one valley) and at Γ (one valley, 0.23 eV lower).", "The undoped crystal's own electrons and holes change the coefficient by 10 μV/K or more up to 10¹⁸ per cm³ at 900 K, and the second set's often at heavier doping and lower temperature too. Those values hang on the gap, and on giving electrons and holes the same relaxation time.", "The undoped values hang on the gap, and the coefficient above all on the assumption that electrons and holes have the same relaxation time. At 600 K they hold only for a perfect crystal, since a real one's defects can outnumber so few carriers. At 300 K the gap is too wide for the sums to give them.", "The highest power factor is sought among the dopings of 10¹⁷ to 10²¹ per cm³ that give the coefficient the carriers' own sign, and leave the Fermi level within 0.5 eV of the gap. At 300 and 600 K it is still rising at one of those limits. At 300 and 600 K its coefficient is under 100 μV/K in size, so the carriers' own conduction of heat would leave a poor thermoelectric."]}, "run_times": {"this_property": ["r²SCAN single point, 2 runs (8 atoms): 12 s (36 k-points) and 18 s (144 k-points) on 4 vCPUs (Intel Xeon).", "r²SCAN single point with band energies, 2 runs (8 atoms, 5×5×5 k-mesh): 16 s (bands at 3 k-points) and 39 s (bands at 70 k-points) on 4 vCPUs (Intel Xeon).", "r²SCAN+SOC single point with band energies, 4 runs (8 atoms, 75 k-points): from 15 s (bands at 24 k-points) to 31 s (bands at 65 k-points) on 16 vCPUs (AMD EPYC), summing to 83 s.", "r²SCAN+SOC single point with band energies (8 atoms, 75 k-points, bands at 5 k-points): 33 s on 4 vCPUs (AMD EPYC).", "Gaussian-process model of a hybrid's correction to the bands, 3 runs: 1 s each on 4 vCPUs (AMD EPYC), summing to 3 s.", "HSE06+SOC single point with band energies, 2 runs (8 atoms, 16 k-points, light settings): 2.1 min (bands at 13 k-points) and 2.5 min (bands at 18 k-points) on 16 vCPUs (AMD EPYC).", "BoltzTraP2, band interpolation and Boltzmann transport (8 atoms, 10 bands, 124 irreducible k-points): 7 s on 4 vCPUs (AMD EPYC).", "BoltzTraP2, band interpolation and search for valleys (8 atoms, 10 bands, 124 irreducible k-points): 6 s on 4 vCPUs (AMD EPYC).", "Together these used 1.7 vCPU-hours."]}}